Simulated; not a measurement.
{"series": "Ions by the loss of X from Cu(thf)X, in the gas", "what_changes": "the ligand X", "about": "These values are gathered from the members' own records, and the series may have further members that aren't given here. A pair of members is compared in the methods that have both. The methods disagree on it if two put it in opposite orders, each by more than any stated margin, and it's otherwise too close to tell if one is within that margin. Signs are counted likewise. A percentage is null where the mean size is within the margin. Agreement between methods doesn't show that they're right.", "quantities": [{"quantity": "the threshold at 0 K of dissociative attachment, with the electron on what is lost, in eV", "methods_and_checks": ["A threshold is the least energy that an electron has to bring for the parts at rest, with no barrier or resonance calculated, and a negative one means that the step gives out energy. Single points in PySCF, in a triple-zeta basis with diffuse functions (quadruple zeta for CCSD(T)), on ωB97X-D3(BJ) structures, with a shared spin–orbit shift and, unless the value is vertical, zero-point energy. A member may never have been made. Each ion has the lowest form that any start reached. Other isomers weren't searched for, and may lie lower. Thresholds of attachment aren't checked against measurements."], "members": [{"member": "e⁻ + CuCp(thf) → Cu(thf) + Cp⁻ (X = Cp)", "ωB97M-V": 1.35, "PBE0-D3(BJ)": 1.23, "r²SCAN-D4": 1.4, "B2GP-PLYP-D3(BJ)": 1.39}, {"member": "e⁻ + CuCl(thf) → Cu(thf) + Cl⁻ (X = Cl)", "ωB97M-V": 1.31, "PBE0-D3(BJ)": 1.24, "r²SCAN-D4": 1.36, "B2GP-PLYP-D3(BJ)": 1.37, "CCSD(T)": 1.46}, {"member": "e⁻ + Cu(acac)(thf) → Cu(thf) + acac⁻ (X = acac, acetylacetonato)", "ωB97M-V": 1.28, "PBE0-D3(BJ)": 1.14, "r²SCAN-D4": 1.31, "B2GP-PLYP-D3(BJ)": 1.35}], "agreement": {"margin": 0.05, "all methods": {"on_each_member's_sign": {"agree": 3, "disagree": 0}, "on_each_pair's_order": {"agree": 0, "disagree": 0, "too_close_to_tell": 3}}, "PBE0-D3(BJ) against ωB97M-V": {"on_each_member's_sign": {"agree": 3, "disagree": 0}, "on_each_pair's_order": {"agree": 1, "disagree": 0, "too_close_to_tell": 2}, "mean_difference": -0.11, "mean_absolute_difference_as_percent_of_the_mean_size": 8.4, "mean_absolute_difference_in_changes_between_members_as_percent_of_their_mean_size": null}, "r²SCAN-D4 against ωB97M-V": {"on_each_member's_sign": {"agree": 3, "disagree": 0}, "on_each_pair's_order": {"agree": 1, "disagree": 0, "too_close_to_tell": 2}, "mean_difference": 0.0433, "mean_absolute_difference_as_percent_of_the_mean_size": 3.3, "mean_absolute_difference_in_changes_between_members_as_percent_of_their_mean_size": null}, "B2GP-PLYP-D3(BJ) against ωB97M-V": {"on_each_member's_sign": {"agree": 3, "disagree": 0}, "on_each_pair's_order": {"agree": 0, "disagree": 0, "too_close_to_tell": 3}, "mean_difference": 0.0567, "mean_absolute_difference_as_percent_of_the_mean_size": 4.3, "mean_absolute_difference_in_changes_between_members_as_percent_of_their_mean_size": null}}}]}